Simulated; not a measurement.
{"material": "amorphous Si₆₈Sc₂₆Ta₆ oxynitride with 27% N", "family": "silicate, aluminate and oxynitride glasses", "design": {"Al": 0, "Mg": 0, "Sr": 0, "La": 0, "Y": 0, "Sc": 26, "Ta": 6, "Ti": 0, "nitrogen": 27}, "nominal_atomic_percent": {"Si": 25.43, "Sc": 9.72, "Ta": 2.24, "O": 45.7, "N": 16.9}, "method": "One small cell of this glass, which a learned potential quenched from the melt. r²SCAN in the DFT code relaxed the atoms without spin, in a cell whose volume the potential had set, and HSE06 was run on the result. A gap lies between a cell's highest filled and lowest empty levels at Γ, so tail and defect states count. The formation energy is from the elements' crystals and O₂ and N₂ molecules, with no correction. The quench is many orders of magnitude faster than any real melt's, and the glass has no hydrogen or pores, so a deposited film may be denser or lighter. This composition may crystallise, unmix or lose nitrogen when it is really melted.", "check_against_measurements": "None of these values has been checked against measurements.", "atoms_in_the_cell": {"N": 14, "O": 38, "Sc": 8, "Si": 21, "Ta": 2}, "shows_crystalline_order": false, "formation_energy_ev_per_atom": -2.533, "r2scan_gap_ev": 3.02, "hse06_gap_ev": 4.025, "relaxation": {"converged": true, "steps": 9, "energy_change_ev": -0.191, "largest_force_left_ev_per_angstrom": 0.049}, "structure_from_the_learned_potential": {"cubic_cell_side_angstrom": 10.235, "positions_angstrom": {"N": [[4.993, 0.566, 9.845], [1.743, 2.41, 2.567], [5.328, 6.062, 10.005], [0.903, 1.389, 7.454], [8.537, 2.324, 6.254], [9.944, 8.923, 8.317], [1.68, 9.273, 6.299], [2.298, 9.769, 9.085], [7.747, 9.768, 1.111], [6.199, 2.259, 8.085], [6.714, 2.433, 0.85], [0.546, 0.296, 1.02], [5.004, 6.585, 7.093], [9.215, 8.237, 5.699]], "O": [[10.053, 2.9, 1.0], [2.938, 6.156, 8.645], [8.324, 7.575, 3.057], [8.136, 4.658, 1.913], [1.094, 5.25, 3.112], [7.759, 10.229, 7.194], [7.379, 9.673, 4.391], [3.897, 9.042, 4.666], [5.654, 0.681, 2.846], [7.462, 7.764, 7.743], [8.604, 1.644, 9.021], [3.186, 4.953, 1.45], [5.106, 3.971, 6.114], [1.755, 5.885, 6.261], [4.552, 8.352, 9.088], [3.47, 6.24, 3.758], [5.669, 4.782, 1.882], [2.917, 1.21, 4.974], [1.994, 2.243, 9.891], [5.568, 8.113, 1.913], [3.514, 2.426, 7.56], [2.993, 9.198, 1.477], [4.527, 3.409, 10.004], [5.74, 1.586, 5.62], [10.094, 0.45, 5.044], [0.853, 8.036, 0.394], [6.764, 7.173, 5.208], [0.318, 6.285, 8.604], [8.755, 7.301, 0.209], [4.067, 10.158, 7.136], [6.582, 3.292, 3.677], [0.814, 2.812, 5.045], [7.502, 5.332, 6.942], [8.495, 1.861, 3.091], [1.453, 4.009, 8.016], [3.084, 3.841, 4.188], [0.756, 8.289, 3.807], [9.152, 4.881, 4.566]], "Sc": [[7.572, 4.081, 5.504], [7.011, 6.511, 1.181], [3.853, 5.482, 5.726], [9.462, 8.73, 1.741], [3.766, 8.137, 2.981], [0.283, 6.273, 4.711], [8.638, 1.44, 0.713], [9.84, 3.656, 2.907]], "Si": [[0.403, 9.155, 5.145], [6.863, 3.64, 2.066], [7.881, 8.132, 4.521], [6.652, 6.679, 6.809], [2.698, 4.971, 2.998], [4.006, 9.831, 8.762], [10.016, 7.569, 9.43], [1.611, 5.607, 7.892], [5.031, 2.522, 6.842], [8.57, 8.838, 7.271], [4.597, 4.807, 0.604], [1.117, 9.914, 7.841], [1.761, 9.461, 0.465], [10.173, 1.79, 6.021], [2.005, 2.505, 8.271], [4.499, 6.761, 8.702], [7.774, 1.587, 7.663], [1.168, 1.939, 1.071], [2.179, 2.407, 4.148], [5.641, 2.215, 9.751], [3.188, 9.984, 5.743]], "Ta": [[5.908, 9.9, 1.249], [6.924, 1.266, 4.119]]}}, "structure_relaxed_by_dft": {"cubic_cell_side_angstrom": 10.235, "positions_angstrom": {"N": [[4.99, 0.571, 9.85], [1.687, 2.414, 2.586], [5.314, 6.055, 10.009], [0.904, 1.382, 7.446], [8.535, 2.334, 6.229], [9.925, 8.928, 8.335], [1.662, 9.236, 6.304], [2.297, 9.756, 9.093], [7.793, 9.809, 1.099], [6.216, 2.287, 8.082], [6.705, 2.366, 0.868], [0.553, 0.3, 1.026], [4.994, 6.618, 7.096], [9.201, 8.236, 5.713]], "O": [[10.06, 2.908, 0.985], [2.93, 6.166, 8.651], [8.336, 7.566, 3.058], [8.1, 4.643, 1.889], [1.114, 5.256, 3.135], [7.779, 0.015, 7.174], [7.428, 9.685, 4.371], [3.865, 9.031, 4.645], [5.672, 0.711, 2.87], [7.45, 7.776, 7.75], [8.633, 1.662, 8.983], [3.174, 4.938, 1.456], [5.068, 4.004, 6.139], [1.741, 5.876, 6.276], [4.559, 8.358, 9.112], [3.499, 6.237, 3.751], [5.665, 4.758, 1.856], [2.888, 1.187, 4.986], [2.016, 2.217, 9.902], [5.63, 8.179, 1.885], [3.515, 2.42, 7.566], [2.956, 9.124, 1.492], [4.531, 3.402, 10.005], [5.727, 1.619, 5.616], [10.106, 0.452, 5.054], [0.818, 8.029, 0.406], [6.764, 7.192, 5.193], [0.3, 6.284, 8.601], [8.722, 7.284, 0.189], [4.061, 10.112, 7.129], [6.583, 3.272, 3.682], [0.805, 2.829, 5.033], [7.473, 5.344, 6.918], [8.518, 1.878, 3.119], [1.478, 4.003, 8.055], [3.099, 3.829, 4.185], [0.701, 8.308, 3.797], [9.162, 4.882, 4.54]], "Sc": [[7.598, 4.106, 5.49], [7.017, 6.451, 1.164], [3.85, 5.514, 5.756], [9.45, 8.755, 1.765], [3.826, 8.136, 2.952], [0.286, 6.249, 4.704], [8.653, 1.474, 0.648], [9.897, 3.578, 2.922]], "Si": [[0.376, 9.147, 5.149], [6.845, 3.607, 2.071], [7.892, 8.14, 4.513], [6.645, 6.707, 6.797], [2.715, 4.968, 3.014], [4.011, 9.834, 8.765], [10.001, 7.566, 9.433], [1.6, 5.601, 7.909], [5.034, 2.545, 6.849], [8.561, 8.848, 7.275], [4.581, 4.79, 0.602], [1.112, 9.898, 7.844], [1.745, 9.446, 0.476], [10.176, 1.799, 6.011], [2.001, 2.484, 8.285], [4.485, 6.781, 8.706], [7.778, 1.609, 7.645], [1.159, 1.936, 1.067], [2.187, 2.402, 4.157], [5.639, 2.206, 9.751], [3.167, 9.958, 5.748]], "Ta": [[5.966, 9.972, 1.247], [6.958, 1.28, 4.142]]}}, "run_times": ["a learned potential's quench at 7 K/ps in LAMMPS, 4 melts to a run, 4 runs (401 atoms): 5,306 to 5,923 s each on 4 vCPUs (AMD EPYC).", "a learned potential's quench of 6 small cells in LAMMPS (83 atoms): 332 s on 4 vCPUs (AMD EPYC).", "r²SCAN relaxation, 6 runs (77 to 83 atoms): 21 to 69 s each on 16 vCPUs (AMD EPYC, Intel Xeon).", "r²SCAN single point, 6 runs (77 to 83 atoms): 9 to 10 s each on 16 vCPUs (AMD EPYC, Intel Xeon).", "HSE06 single point, 6 runs (77 to 83 atoms): 12 to 27 s each on 16 vCPUs (AMD EPYC, Intel Xeon)."]}